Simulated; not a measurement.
{"material": "Pm-3m HfIr₃(100) on P4₂/nmc ZrO₂(001)", "family": "metals on semiconductors and insulators", "design": {"substrate": "ZrO2 P4_2/nmc", "film": "HfIr3", "fit": 1}, "method": "One abrupt interface between two stoichiometric slabs in vacuum, at 0 K, with the film strained to the substrate. Indices are on the axes of each space group's standard setting. Each crystal was relaxed beforehand in r²SCAN+rVV10 in VASP. The learned potential PET-MAD ranked its faces and endings, and with D3 chose the arrangement, and but for magnetic metals and some other magnets set the film's thinning and inner displacements and each slab's far face, which DFT holds as they are. r²SCAN+rVV10 in our DFT code (PAW, 480 eV, dipole correction) relaxed up to 6 Å on each side of the interface, and the same atoms of each slab alone, for up to three pairs of endings. The values are those of the pair with the highest work of separation less the cost of its two cuts, which is the potential's less what the bare slabs gain in DFT. Band edges are those of the unstrained bulk crystals in HSE06, plus any spin–orbit shift from r²SCAN in VASP, lined up by the atoms' potentials in each slab's middle, and followed to the interface along any field there.", "check_against_measurements": {"summary": "The barriers were compared with published measurements on 249 pairs, whatever face was measured and with a pair's two barriers related by its measured gap, and were 0.45 eV off for electrons and 0.53 for holes (root mean square), with the largest misses on wide gaps. Their differences between two substrates under one metal beat predicting none, though for electrons only narrowly without the gaps of over 5 eV, but those between two metals on one substrate didn't: they were 0.44 eV off against 0.38, though 70% of those measured at 0.2 eV or more had the right sign. The works were compared with those of 62 pairs, mostly from liquid drops on ceramics or glass and then raised by 28% (the median by which the solid metals' calculated surface energies exceed their liquids' measured surface tensions), and were 0.76 J/m² too high on average, most of all on nitrides, SiC and diamond, and their differences were worse than predicting none (1.04 against 0.54 J/m²). The dipole is unchecked. Where two metals' barriers were calculated to differ by 0.65 eV or more, the measured difference was typically a third of that, so a ranking of metals is the calculation's, and may not hold in real contacts. The 25 electron barriers that were calculated at 0.6 eV or less, with 1.5 eV or more for holes, were 0.5 eV too low on average. About a fifth of the library was added after this comparison: most of its magnets, ordered alloys and semimetals, every crystal of over 24 atoms, and those with Pr, Nd or a noble gas. Eleven electron barriers with those metals, seven of them Cr's, were then 0.77 eV off, or 0.43 without Cr on BN, which was 2.2 eV too low. Three more were stopped unfinished.", "properties": {"electron barrier": {"bar": "missed, with an error in a change of substrate of 0.63 eV, against a bar of 0.40 and 1.31 for predicting no change", "least_change_taken_as_resolved": "0.65 eV"}, "hole barrier": {"bar": "missed, with an error in a change of substrate of 0.80 eV, against a bar of 0.40 and 1.71 for predicting no change", "least_change_taken_as_resolved": "0.8 eV"}}, "failed": {"a barrier's change between two metals on one substrate": "an error of 0.44 eV, against a bar of 0.40 and 0.38 for predicting no change", "work of separation": "an error in a change of 1.04 J/m², against a bar of 0.45 and 0.54 for predicting no change"}}, "known_limit": "Against measurements of liquid metals on crystals with a gap, this method's works of separation did worse than predicting no change. They are those of ideal, clean faces, and can be many times the measured ones, above all on diamond, SiC and nitrides.", "warnings": ["Nothing tests how far the two crystals would react in time, or whether this interface could be grown. Other faces, endings or oxygen contents can give very different values."], "caution": "Some of these results are doubtful; see the notes after them.", "substrate": {"formula": "ZrO2", "space_group": "P4_2/nmc", "lattice_lengths_A": [3.596, 3.596, 5.201], "face": "(001)", "cells_in_the_ending": 1, "outer_planes_before_relaxing": "O, Zr at 1.0 Å, O at 2.1 Å, O at 2.6 Å", "on_the_relaxed_bare_face": "each element's outermost atom lies at a depth of 0.0 Å for O and 0.9 Å for Zr", "hse06_gap_eV": 5.69, "r2scan_rvv10_gap_without_spin_orbit_coupling_eV": 4.58, "spin_orbit_coupling_included": true, "bare_ionisation_energy_eV": 8.9, "bare_electron_affinity_eV": 3.21}, "film": {"formula": "HfIr3", "space_group": "Pm-3m", "lattice_lengths_A": [3.926, 3.926, 3.926], "face": "(100)", "cells_in_the_ending": 1, "outer_planes_before_relaxing": "HfIr, Ir₂ at 2.0 Å", "on_the_relaxed_bare_face": "each element's outermost atom lies at a depth of 0.0 Å for Hf and 0.0 Å for Ir", "note": "The lattice lengths are the unstrained crystal's, and the bare levels the strained film's.", "bare_work_function_eV": 4.79}, "fit": "4 cells of HfIr₃(100) on 5 of ZrO₂(001), with [001] along [120], in 64.7 Å² and 153 atoms; the film is strained by +2.4% and +2.4% in the plane and −1.8% along its normal", "values": {"electron_barrier_eV": 0.96, "hole_barrier_eV": 4.73, "work_of_separation_J_per_m2": 2.58, "shortest_distance_across_A": 2.04, "interface_dipole_eV": 0.62}, "standard_errors": {}, "definitions": {"electron_barrier_eV": "The substrate's conduction edge less the Fermi level.", "hole_barrier_eV": "The Fermi level less the substrate's valence edge.", "work_of_separation_J_per_m2": "The energy to part the interface into two relaxed slabs, with the film still strained.", "shortest_distance_across_A": "The shortest distance between an atom of the substrate and one of the film.", "interface_dipole_eV": "How far joining raises the film's levels against the substrate's, from where a common vacuum level puts them."}, "search": ["the learned potential PET-MAD, with D3's dispersion, relaxed 32 placings of 2 pairs of endings, and has a work of separation of 2.72 J/m² for this one", "ZrO₂ ends, before relaxing and in one cell of its face, in O, Zr at 1.0 Å, O at 2.1 Å, O at 2.6 Å", "HfIr₃ ends, before relaxing and in one cell of its face, in HfIr, Ir₂ at 2.0 Å"], "other_endings": ["in the same DFT with HfIr₃ ending in Ir₂, HfIr at 2.0 Å, which ranks 0.79 J/m² behind: electron barrier 1.66 eV, hole barrier 4.03 eV, dipole +0.29 eV and work of separation 1.83 J/m², with a bare work function of 5.16 eV for HfIr₃ and Ir–O nearest across (its joined cell's furthest atom, of O, moved 0.65 Å)"], "bonding": "shortest distance across 2.04 Å (Hf–O, the film's atom first); contacts within 1.17 times their covalent radii and 0.7 Å of both atoms' shortest: Hf–O 9.3 per nm² at 2.04–2.23 Å, Ir–O 6.2 per nm² at 2.19–2.26 Å, Ir–Zr 6.2 per nm² at 2.70–2.87 Å", "structure": {"cell_A": [[3.596, 7.192, 0.0], [-7.192, 3.596, 0.0], [0.0, 0.0, 43.2]], "symbols": "O Zr O O Zr O O Zr O O Zr O O Zr O O Zr O O Zr O O Zr O O Zr O O Zr O O Zr O O Zr O O Zr O O Zr O O Zr O O Zr O O Zr O O Zr O O Zr O O Zr O O Zr O O Zr O O Zr O O Zr O O Zr O O Zr O O Zr O O Zr O O Zr O O Zr O O Zr O O Zr O O Zr O O Zr O O Zr O Ir Ir Hf Ir Ir Ir Hf Ir Ir Ir Hf Ir Ir Ir Hf Ir Ir Ir Hf Ir Ir Ir Hf Ir Ir Ir Hf Ir Ir Ir Hf Ir Ir Ir Hf Ir Ir Ir Hf Ir Ir Ir Hf Ir Ir Ir Hf Ir", "substrate_atoms": 105, "positions_from_the_learned_potential_A": [[-1.82, 3.6, 7.17], [-1.81, 5.4, 8.12], [-3.61, 5.4, 9.06], [-1.81, 3.6, 9.79], [-3.61, 3.6, 10.76], [-3.6, 5.4, 11.76], [-1.8, 3.6, 12.37], [-1.8, 5.39, 13.38], [-3.6, 5.39, 14.42], [-1.8, 3.6, 14.94], [-3.6, 3.6, 15.98], [-3.6, 5.39, 17.02], [-1.8, 3.6, 17.54], [-1.8, 5.39, 18.58], [-3.61, 5.44, 19.66], [-1.86, 3.65, 20.11], [-3.66, 3.58, 21.17], [-3.76, 5.46, 22.31], [-1.82, 3.58, 22.63], [-1.8, 5.38, 23.52], [-3.23, 5.01, 24.9], [-1.82, 7.2, 7.17], [-1.81, 9.0, 8.12], [-3.61, 9.0, 9.06], [-1.81, 7.2, 9.79], [-3.61, 7.19, 10.76], [-3.6, 8.99, 11.76], [-1.8, 7.19, 12.37], [-1.8, 8.99, 13.38], [-3.6, 8.99, 14.42], [-1.8, 7.19, 14.94], [-3.6, 7.19, 15.98], [-3.6, 8.99, 17.02], [-1.8, 7.19, 17.54], [-1.8, 8.99, 18.58], [-3.58, 8.96, 19.68], [-1.73, 7.18, 20.11], [-3.5, 7.22, 21.09], [-3.8, 8.88, 22.31], [-1.81, 7.18, 22.64], [-1.87, 8.87, 23.81], [-3.54, 9.36, 24.88], [-5.41, 3.6, 7.17], [-5.41, 5.4, 8.12], [-0.02, 1.81, 9.06], [-5.41, 3.6, 9.79], [3.58, 7.19, 10.76], [-0.01, 1.8, 11.76], [-5.4, 3.6, 12.37], [-5.39, 5.39, 13.38], [0.0, 1.8, 14.42], [-5.39, 3.6, 14.94], [0.0, 0.0, 15.98], [0.0, 1.8, 17.02], [-5.39, 3.6, 17.54], [-5.39, 5.39, 18.58], [-0.02, 1.87, 19.67], [-5.45, 3.63, 20.2], [-3.59, 10.79, 21.34], [0.19, 1.91, 22.31], [-5.49, 3.49, 22.86], [-5.26, 5.2, 24.03], [-0.04, 1.47, 24.89], [1.78, 3.6, 7.17], [1.78, 5.4, 8.12], [-0.02, 5.4, 9.06], [1.78, 3.6, 9.79], [-0.02, 3.6, 10.76], [-0.01, 5.4, 11.76], [1.8, 3.6, 12.37], [1.8, 5.39, 13.38], [0.0, 5.39, 14.42], [-5.39, 7.19, 14.94], [0.0, 3.6, 15.98], [0.0, 5.39, 17.02], [-5.39, 7.19, 17.54], [1.8, 5.39, 18.58], [0.01, 5.38, 19.67], [1.8, 3.61, 20.31], [-0.09, 3.57, 21.09], [0.15, 5.32, 22.32], [1.8, 3.61, 24.36], [1.67, 5.6, 24.03], [-0.37, 5.82, 24.89], [1.78, 7.2, 7.17], [-1.81, 1.8, 8.12], [-3.61, 1.81, 9.06], [1.78, 7.2, 9.79], [-0.02, 7.19, 10.76], [-0.01, 8.99, 11.76], [1.8, 7.19, 12.37], [-1.8, 1.8, 13.38], [-3.6, 1.8, 14.42], [1.8, 7.19, 14.94], [0.0, 7.19, 15.98], [-3.6, 1.8, 17.02], [1.8, 7.19, 17.54], [-1.8, 1.8, 18.58], [-3.59, 1.83, 19.62], [1.84, 7.2, 20.2], [0.06, 7.19, 21.18], [-0.07, 8.98, 22.1], [1.85, 7.31, 22.85], [-1.72, 1.92, 23.84], [-3.6, 1.84, 24.55], [-2.69, 3.63, 36.03], [-1.79, 0.92, 36.03], [-3.59, 1.83, 34.2], [-0.9, 2.73, 34.25], [-2.69, 3.62, 32.29], [-1.8, 0.93, 32.29], [-3.6, 1.83, 30.37], [-0.88, 2.71, 30.37], [-2.64, 3.61, 28.41], [-1.78, 0.89, 28.41], [-3.6, 1.82, 26.59], [-0.93, 2.7, 26.52], [-0.89, 7.22, 36.03], [0.01, 4.52, 36.03], [-1.79, 5.43, 34.2], [0.9, 6.32, 34.25], [-0.9, 7.22, 32.29], [0.0, 4.52, 32.29], [-1.8, 5.42, 30.39], [0.89, 6.32, 30.35], [-0.95, 7.23, 28.41], [-0.01, 4.5, 28.4], [-1.79, 5.42, 26.56], [0.95, 6.32, 26.54], [0.9, 1.83, 36.03], [-5.39, 2.72, 36.03], [0.01, 0.03, 34.2], [-4.49, 4.52, 34.25], [0.9, 1.83, 32.29], [-5.39, 2.72, 32.29], [0.0, 0.03, 30.38], [-4.48, 4.53, 30.35], [-6.27, 5.4, 28.41], [-5.4, 2.76, 28.41], [0.0, 0.02, 26.45], [-4.53, 4.52, 26.55], [2.7, 5.43, 36.03], [-3.59, 6.31, 36.03], [1.8, 3.63, 34.2], [-2.7, 8.12, 34.25], [2.7, 5.42, 32.29], [-3.59, 6.32, 32.29], [1.8, 3.63, 30.37], [-2.71, 8.13, 30.37], [2.67, 5.44, 28.41], [-3.58, 6.34, 28.41], [1.8, 3.61, 26.59], [-2.66, 8.14, 26.52]], "relaxed_positions_A": [[-1.82, 3.6, 7.17], [-1.81, 5.4, 8.12], [-3.61, 5.4, 9.06], [-1.81, 3.6, 9.79], [-3.61, 3.6, 10.76], [-3.6, 5.4, 11.76], [-1.8, 3.6, 12.37], [-1.8, 5.39, 13.38], [-3.6, 5.39, 14.42], [-1.8, 3.6, 14.94], [-3.6, 3.6, 15.98], [-3.6, 5.39, 17.02], [-1.8, 3.6, 17.54], [-1.8, 5.39, 18.58], [-3.61, 5.44, 19.61], [-1.88, 3.65, 20.1], [-3.68, 3.6, 21.2], [-3.73, 5.48, 22.28], [-1.81, 3.6, 22.63], [-1.8, 5.4, 23.52], [-3.23, 5.01, 24.89], [-1.82, 7.2, 7.17], [-1.81, 9.0, 8.12], [-3.61, 9.0, 9.06], [-1.81, 7.2, 9.79], [-3.61, 7.19, 10.76], [-3.6, 8.99, 11.76], [-1.8, 7.19, 12.37], [-1.8, 8.99, 13.38], [-3.6, 8.99, 14.42], [-1.8, 7.19, 14.94], [-3.6, 7.19, 15.98], [-3.6, 8.99, 17.02], [-1.8, 7.19, 17.54], [-1.8, 8.99, 18.58], [-3.58, 8.9, 19.62], [-1.72, 7.15, 20.1], [-3.49, 7.23, 21.1], [-3.76, 8.89, 22.28], [-1.78, 7.21, 22.63], [-1.9, 8.87, 23.86], [-3.6, 9.37, 24.87], [-5.41, 3.6, 7.17], [-5.41, 5.4, 8.12], [-0.02, 1.81, 9.06], [-5.41, 3.6, 9.79], [3.58, 7.19, 10.76], [-0.01, 1.8, 11.76], [-5.4, 3.6, 12.37], [-5.39, 5.39, 13.38], [0.0, 1.8, 14.42], [-5.39, 3.6, 14.94], [0.0, 0.0, 15.98], [0.0, 1.8, 17.02], [-5.39, 3.6, 17.54], [-5.39, 5.39, 18.58], [-0.02, 1.9, 19.61], [-5.46, 3.62, 20.17], [-3.6, 10.79, 21.39], [0.17, 1.91, 22.28], [-5.45, 3.5, 22.82], [-5.23, 5.2, 24.06], [-0.0, 1.45, 24.87], [1.78, 3.6, 7.17], [1.78, 5.4, 8.12], [-0.02, 5.4, 9.06], [1.78, 3.6, 9.79], [-0.02, 3.6, 10.76], [-0.01, 5.4, 11.76], [1.8, 3.6, 12.37], [1.8, 5.39, 13.38], [0.0, 5.39, 14.42], [-5.39, 7.19, 14.94], [0.0, 3.6, 15.98], [0.0, 5.39, 17.02], [-5.39, 7.19, 17.54], [1.8, 5.39, 18.58], [0.02, 5.36, 19.61], [1.8, 3.6, 20.31], [-0.1, 3.57, 21.1], [0.13, 5.33, 22.28], [1.8, 3.61, 24.38], [1.63, 5.61, 24.06], [-0.37, 5.81, 24.89], [1.78, 7.2, 7.17], [-1.81, 1.8, 8.12], [-3.61, 1.81, 9.06], [1.78, 7.2, 9.79], [-0.02, 7.19, 10.76], [-0.01, 8.99, 11.76], [1.8, 7.19, 12.37], [-1.8, 1.8, 13.38], [-3.6, 1.8, 14.42], [1.8, 7.19, 14.94], [0.0, 7.19, 15.98], [-3.6, 1.8, 17.02], [1.8, 7.19, 17.54], [-1.8, 1.8, 18.58], [-3.6, 1.8, 19.57], [1.87, 7.18, 20.17], [0.09, 7.2, 21.19], [0.01, 9.0, 22.05], [1.85, 7.3, 22.82], [-1.71, 1.93, 23.85], [-3.6, 1.82, 24.52], [-2.7, 3.62, 35.99], [-1.8, 0.91, 35.99], [-3.6, 1.82, 34.16], [-0.9, 2.71, 34.21], [-2.7, 3.61, 32.25], [-1.8, 0.92, 32.25], [-3.6, 1.82, 30.34], [-0.9, 2.71, 30.38], [-2.64, 3.59, 28.38], [-1.79, 0.89, 28.4], [-3.6, 1.82, 26.56], [-0.94, 2.68, 26.51], [-0.9, 7.21, 35.99], [0.0, 4.51, 35.99], [-1.8, 5.41, 34.16], [0.9, 6.31, 34.21], [-0.9, 7.21, 32.25], [-0.0, 4.51, 32.25], [-1.8, 5.41, 30.33], [0.9, 6.32, 30.37], [-0.96, 7.23, 28.38], [0.0, 4.49, 28.39], [-1.8, 5.41, 26.56], [0.94, 6.32, 26.57], [0.9, 1.82, 35.99], [-5.39, 2.71, 35.99], [0.0, 0.02, 34.16], [-4.5, 4.51, 34.21], [0.9, 1.82, 32.25], [-5.4, 2.71, 32.25], [-0.0, 0.02, 30.34], [-4.5, 4.51, 30.37], [-6.27, 5.41, 28.39], [-5.4, 2.74, 28.4], [-0.0, 0.02, 26.45], [-4.54, 4.5, 26.57], [2.7, 5.42, 35.99], [-3.59, 6.3, 35.99], [1.8, 3.62, 34.16], [-2.7, 8.11, 34.21], [2.7, 5.41, 32.25], [-3.6, 6.31, 32.25], [1.8, 3.61, 30.34], [-2.7, 8.11, 30.38], [2.67, 5.41, 28.39], [-3.6, 6.34, 28.39], [1.8, 3.61, 26.58], [-2.66, 8.14, 26.51]], "largest_force_eV_per_A": 0.069}, "notes_on_the_results": {"warnings": ["The joined cell has rearranged, moving an atom of O in ZrO₂ by 1.6 Å, and another search could end elsewhere.", "The crystals have begun to react or mix, and the values include that. These atoms have lost at least half of their shortest bonds to their own crystal, and are bonded to the other: 1 O of ZrO₂ (from Zr to Hf)."]}, "run_times": ["structure search with the learned potential PET-MAD and D3 (153 atoms): 350 s on 16 vCPUs (AMD EPYC).", "r²SCAN+rVV10 potentials and edges of a bulk crystal in our DFT code (6 atoms): 4 s on 16 vCPUs (AMD EPYC).", "HSE06 band edges of a bulk crystal in our DFT code (6 atoms): 6 s on 16 vCPUs (AMD EPYC).", "r²SCAN+rVV10 relaxation of a slab in our DFT code, 5 runs (48 to 153 atoms): 76 to 746 s each on 16 vCPUs (AMD EPYC, Intel Xeon).", "r²SCAN+rVV10 single point of a slab in our DFT code, 5 runs (48 to 153 atoms): 47 to 379 s each on 16 vCPUs (AMD EPYC, Intel Xeon)."]}